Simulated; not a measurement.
{"title": "Diffusion of Ca through Ta₄N₅, as an interstitial", "series": ["Ca in conducting nitrides, between the sites", "Guests in Ta₄N₅, between the sites"], "method": "Plane-wave PAW DFT in our DFT code, in a neutral periodic cell of the ideal crystal, of fixed size, at 0 K, with no zero-point energy or spin–orbit coupling. The learned potentials PET-MAD-S 1.6 and PET-OMat-S 1.0 proposed starting structures, and give none of the values. r²SCAN relaxed them with quicker settings: a 2×2×2 k-mesh, a smearing of 0.2 eV, coarser grids, larger cores for a host's late metals, and plane waves that fade out around 390 eV. r²SCAN's energies are single points at those structures, on a 5×5×5 mesh (interpolated from a coarser one) with that cutoff at 510 eV and a search for lower electronic and magnetic states, and are extrapolated from a smearing of 0.1 eV to none. PBEsol, RPBE and optB86b-vdW gave single points on the coarse mesh, with spin only where r²SCAN has moments and with those structures stretched to each one's own lattice, and take r²SCAN's correction for the mesh. Tantalum has 13 valence electrons.", "search": "As the barrier was high, each potential first led a narrow search of its own. Since a low form had been set aside, a wider search let a displaced atom go about 6.2 Å from the guest, in place of 4.7. That one isn't kept. In the one that is, the potential found 37 forms and tried 102 paths between them. Over all the searches, r²SCAN made 63 relaxations, screened the saddles that could matter by single points, and made 36 climbing-image elastic bands, from bent starts. No saddle's vibrations were calculated. The search lets the guest push out a host atom that stays near, but adds no other defect to the ideal crystal. This is diffusion through the perfect lattice, while in a real film grain boundaries are often much faster.", "definitions": "The migration barrier is the highest saddle of the lowest path found on which the guest can travel without end, over the defect's lowest form. The highest saddle over the guest's own element is the solution energy plus the barrier. The guest comes from face-centred cubic Ca. A relaxation volume is by how much the defect would swell the crystal at a fixed shape (which the bulk modulus also assumes), and directions are on the conventional cell's three axes.", "known_errors": "Interstitials' barriers in compounds haven't been checked against measurements. In tests, a final mesh 1.6 times as dense moved 9 barriers by 0.01 eV on average (0.4% of their size, and 0.03 eV at most), and 21 vacancies' formation energies by 0.03 eV on average (1.4% of their size, and 0.13 eV at most). Cells of twice the size moved 14 barriers by 0.09 eV on average (3.0% of their size, and 0.39 eV at most), and 12 vacancies' formation energies by 0.07 eV on average (2.3% of their size, and 0.29 eV at most). VASP in our DFT code's place moved 7 barriers by 0.01 eV on average (0.3% of their size, and 0.02 eV at most), and 4 vacancies' formation energies by 0.01 eV on average (0.3% of their size, and 0.02 eV at most). The search can miss a lower path or form. Of 53 routes that a test searched again, twice as hard and with other potentials, 4 ended with a saddle or a resting form over 0.1 eV lower, and 2 with one that much higher, by up to 23% of the barrier. ", "host": {"name": "Ta₄N₅", "structure": "rock salt with ordered vacancies on a fifth of the metal sites", "space_group": "I4/m (87)", "r²SCAN lattice constants, Å": [6.864, 6.864, 4.267], "r²SCAN bulk modulus, GPa": 311, "supercell": "135 sites, at least 12.6 Å from their images", "formation energy, eV per atom": {"r²SCAN": -1.26, "PBEsol": -1.26, "RPBE": -0.89, "optB86b-vdW": -1.26}, "r²SCAN mean Bader charges, e": {"Ta": 2.19, "N": -1.75}, "r²SCAN chemical potentials, in eV from the pure elements'": {"Ta-rich": {"Ta": 0.0, "N": -2.27}, "N-rich (where Ta vacancies cost nothing)": {"Ta": -1.96, "N": -0.7}}}, "values": {"migration barrier, eV": {"r²SCAN": 5.04, "PBEsol": 5.67, "RPBE": 4.87, "optB86b-vdW": 5.4}, "solution energy, eV": {"r²SCAN": 0.29, "PBEsol": -0.01, "RPBE": 0.73, "optB86b-vdW": -0.09}, "highest saddle over the guest's own element, eV": {"r²SCAN": 5.32, "PBEsol": 5.66, "RPBE": 5.6, "optB86b-vdW": 5.3}, "directions": "That barrier is for travel in all three dimensions.", "agreement": "r²SCAN, PBEsol, RPBE and optB86b-vdW put the migration barrier from 4.87 to 5.67 eV, a spread of 16% of r²SCAN's value."}, "rates": {"about": "Each is log₁₀ of a rate in s⁻¹, as ν exp(−E/kT) with that functional's energy. ν is 6.8 THz, the frequency in a sine-shaped well of the limiting hop's r²SCAN height, length and mass. That leaves out the entropy and the number of equivalent hops, which can add two or more decades, and an error of 0.1 eV is 0.75 decades at 400 °C.", "one interstitial's passages over the highest saddle": {"100 °C": {"r²SCAN": -55.2, "PBEsol": -63.7, "RPBE": -52.9, "optB86b-vdW": -60.1}, "400 °C": {"r²SCAN": -24.9, "PBEsol": -29.6, "RPBE": -23.6, "optB86b-vdW": -27.6}, "800 °C": {"r²SCAN": -10.8, "PBEsol": -13.8, "RPBE": -10.0, "optB86b-vdW": -12.5}}}, "the lowest form, in r²SCAN": {"form": "The guest lies off the sites, 2.13 Å from the nearest.", "guest's nearest atoms' distances, Å": {"N": [2.26, 2.26, 2.26, 2.26, 2.27, 2.27]}, "guest's Bader charge, e": 1.28, "guest's Bader volume, Å³": 9.3, "guest's moment, μB": 0.0, "relaxation volume, Å³": 10.2, "atoms around the guest (x y z from it, Å)": "N -2.16 0.66 0.00; N 2.16 -0.66 0.00; N -0.66 -2.16 0.00; N 0.66 2.16 0.00; N 0.00 0.00 2.27; N 0.00 0.00 -2.27; Ta -1.97 0.76 2.23; Ta -0.76 -1.97 -2.23; Ta 0.76 1.97 -2.23; Ta 1.97 -0.76 2.23; Ta 1.97 -0.76 -2.23; Ta 0.76 1.97 2.23; Ta -0.76 -1.97 2.23; Ta -1.97 0.76 -2.23; Ta 2.80 1.54 0.00; Ta -1.54 2.80 0.01; Ta 1.54 -2.80 0.00; Ta -2.80 -1.54 0.00"}, "the highest saddle, in r²SCAN": {"on a hop in which": "the guest moves 2.92 Å", "guest's nearest atoms' distances, Å": {"N": [2.03, 2.04, 2.47, 2.49]}, "guest's Bader charge, e": 1.36, "guest's Bader volume, Å³": 10.5, "guest's moment, μB": 0.0, "relaxation volume, Å³": 20.4, "atoms around the guest (x y z from it, Å)": "N 0.71 1.30 1.39; N -0.24 -1.43 -1.43; N -2.26 -0.23 0.96; N -1.60 1.61 -1.01; N 1.78 -1.73 0.99; N 2.50 0.35 -1.03; Ta -2.41 -0.59 -1.16; Ta -1.73 1.82 1.21; Ta 2.65 0.14 1.11; Ta 2.03 -1.85 -1.13; N -0.14 -1.07 3.17; N 0.49 1.00 -3.19; N -0.89 -3.13 1.05; N 1.09 3.07 -1.06; Ta -0.24 -0.90 -3.34; Ta 0.42 0.87 3.35"}, "path": {"about": "Energies here are r²SCAN's with the quicker settings, over form A, which is the lowest with the final ones. These hops can be repeated without end, and each round advances the guest by 6.4 Å along [0 0 1] on average.", "forms": {"A": {"energy, eV": 0.0, "form": "The guest lies off the sites, 2.13 Å from the nearest."}, "B": {"energy, eV": 1.09, "form": "The guest lies off the sites, 2.04 Å from the nearest. Empty or shared site: Ta (2.8 Å from the guest). An atom of Ta (4.2 Å from the guest) lies off the sites, 2.06 Å from an atom of N."}, "C": {"energy, eV": 1.62, "form": "The guest lies off the sites, 2.06 Å from the nearest. Empty or shared sites: Ta (2.9 Å from the guest), Ta (5.2 Å from the guest). An atom of Ta (4.2 Å from the guest) lies off the sites, 1.97 Å from an atom of N. An atom of Ta (5.0 Å from the guest) lies off the sites, 2.04 Å from an atom of N."}, "D": {"energy, eV": 1.59, "form": "The guest is on a site of Ta, 0.06 Å from its centre. Empty or shared site: Ta (3.0 Å from the guest). An atom of Ta (3.0 Å from the guest) lies off the sites, 2.1 Å from an atom of N. An atom of Ta (3.1 Å from the guest) lies off the sites, 2.15 Å from an atom of N."}}, "hops": [{"from": "A", "to": "B", "in which": "an atom of Ta moves 2.87 Å", "top, eV": 4.86}, {"from": "B", "to": "C", "in which": "an atom of Ta moves 2.76 Å", "top, eV": 4.22}, {"from": "C", "to": "D", "in which": "the guest moves 2.92 Å", "top, eV": 4.88}, {"from": "D", "to": "D", "in which": "the guest moves 2.99 Å", "top, eV": 4.8}, {"from": "D", "to": "C", "in which": "the guest moves 2.92 Å", "top, eV": 4.88}, {"from": "C", "to": "B", "in which": "an atom of Ta moves 2.76 Å", "top, eV": 4.22}, {"from": "B", "to": "A", "in which": "an atom of Ta moves 2.87 Å", "top, eV": 4.86}]}, "run_times": ["r²SCAN relaxation of the perfect supercell, in our DFT code (135 atoms): 188 s on 16 vCPUs (AMD EPYC).", "r²SCAN single points at the full cutoff, on the fine mesh with a search for lower electronic states, and on the coarse mesh, in our DFT code (135 atoms): 647 s on 16 vCPUs (AMD EPYC).", "single points in PBEsol, RPBE, optB86b-vdW, in our DFT code (135 atoms): 196 s on 8 vCPUs (AMD EPYC).", "relaxations of a reference crystal or molecule in each functional, in our DFT code, 8 runs (1 to 9 atoms): 5 to 170 s each on 8 vCPUs (AMD EPYC).", "a search for forms and paths with the learned potential PET-MAD-S 1.6, which only proposes structures, 2 runs (136 atoms): 2,150 to 3,114 s each on 8 vCPUs (AMD EPYC, Intel Xeon).", "a stretch of the search for the lowest path, which is many r²SCAN relaxations and elastic bands, in our DFT code, 3 runs (136 atoms): 317 to 434 s each on one H100.", "a search for forms and paths with the learned potential PET-OMat-S 1.0, which only proposes structures (136 atoms): 1,341 s on 8 vCPUs (Intel Xeon).", "r²SCAN single points at the full cutoff, on the fine mesh with a search for lower electronic states, and on the coarse mesh, in our DFT code, 4 runs (136 atoms): 38 to 53 s each on one H100.", "single points in PBEsol, RPBE, optB86b-vdW, in our DFT code (136 atoms): 33 s on one H100."]}